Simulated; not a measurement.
{"formula": "AgSe2O5", "space_group": "C2/c", "property": "band gap", "method": {"name": "HSE06, without phonons or spin–orbit coupling", "program": "dft", "known_error": "We have no test on such magnets, and in our tests on 44 magnetic insulators of 3d metals HSE06 missed the measured gap by 0.7 eV on average."}, "notes": ["Whether the gap is direct is judged in the zone of the magnetic cell, which is twice as large as the crystal's primitive cell and folds its bands.", "The remaining notes are on the crystal's structure and ground state.", "r²SCAN+rVV10 can choose the wrong magnetic order, or give one to a crystal that really has none."], "values": {"band_gap_eV": 1.68, "gap_type": "direct", "least_direct_gap_eV": 1.68, "sizes_of_the_largest_moments_within_atomic_spheres_μB": {"Ag": 0.46}}, "structure": {"cell": {"a": 12.396, "b": 5.534, "c": 7.42, "beta": 110.56}, "sites": [["Ag", "4a", 0, 0, 0], ["Se", "8f", 0.1418, 0.4314, 0.3307], ["O", "4e", 0, 0.5765, 0.25], ["O", "8f", 0.1333, 0.2492, 0.1468], ["O", "8f", 0.1325, 0.2451, 0.5038]], "relaxed_in": "r²SCAN+rVV10", "starting_structure": "a guess, made by putting other elements into another crystal's structure, and relaxing or resizing it with learned potentials"}, "ground_state": {"method": "r²SCAN+rVV10", "program": "dft", "energy_above_hull_meV_per_atom": 6, "band_gap_eV": 0.45, "magnetic_order": "antiferromagnetic"}, "run_times": {"this_property": ["HSE06 single point with band energies (32 atoms, 18 k-points, bands at 8 k-points, spin-polarised): 90 s on 32 vCPUs (AMD EPYC)."]}}